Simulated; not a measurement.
{"property": "energy of slip along a plane", "host": "PbS", "host_structure": "rock-salt", "slip": "slip by 1/2[1 -1 0] on (1 1 0)", "series": ["The slip by 1/2[1 -1 0] on (1 1 0) in rock-salt crystals", "Slip in rock-salt PbS"], "definition": "It's the generalised stacking-fault energy: the excess over the perfect crystal, for each unit of area, as the crystal above a plane slips on that below. Its highest value is the unstable fault energy, and isn't a dislocation's Peierls barrier. On the straight path the atoms and the cell relax only along the normal. Its second half mirrors its first. No atom relaxes along the vector, and the plane keeps its smallest cell, so a lower route may exist.", "method": "r²SCAN, with plane waves and PAW, in a leaning periodic cell of 20 atoms with no vacuum, and one slip plane in its 21 Å. The learned potential PET-MAD mapped 165 shifts, up to 1.5 Å to either side of the straight path. It found no route over 4% lower, and r²SCAN's top fell by under 2% when it was shaken and freed sideways. The plane waves faded out smoothly about a cutoff of 330 eV, with Gaussian smearing of 0.05 eV, and energies are taken to zero width. It was relaxed on 7×5×1 (generalised) k-points, and its energy is on 11×8×1 (generalised). The DFT code's search for lower electronic states ran on each final structure, and included magnetic ones. HSE06, PBEsol and LDA repeated the highest points as single points on r²SCAN's structures, at 300, 300 and 300 eV. The structures were scaled by 0.988 for PBEsol and 0.979 for LDA, which brings the pure host to that functional's own volume. HSE06 took the coarser mesh, and its energies add r²SCAN's change from that to the finer one. There is no spin–orbit coupling, and no vibration or temperature. Neighbours are listed out to 3.64 Å, or to 1.22 times the nearest one's distance if that is more.", "known_errors": "The energy of slip hasn't been checked against measurements. Cells half as long again moved six curves' tops by 0.3% on average. A search on a wider grid, with about four times the points, found no lower unbroken path for any of 20 curves drawn at random.", "doubts": ["Some of these results are doubtful; see the notes after them."], "geometry_r2SCAN": {"vector_in_the_printed_cells_ang": [4.225, 0.0, 0.0], "its_length_ang": 4.225, "gap_between_the_atomic_planes_ang": 2.112}, "straight_path": {"highest_energy_mJ_per_m2": {"r2SCAN": 364, "HSE06": 310, "PBEsol": 430, "LDA": 499}, "agreement": "The methods agree on the sign. They span 189, or 47% of their mean size.", "its_share_of_the_vector": 0.5, "steepest_slope_r2SCAN_GPa": 3.42, "curve_r2SCAN": {"share_of_the_vector": [0.062, 0.125, 0.188, 0.25, 0.312, 0.375, 0.438, 0.5], "energy_mJ_per_m2": [46.9, 135, 214, 274, 315, 342, 357, 364], "restoring_stress_GPa": [3.05, 3.32, 2.64, 1.92, 1.27, 0.78, 0.36, 0.0], "expansion_along_the_normal_ang": [0.06, 0.22, 0.41, 0.57, 0.7, 0.78, 0.83, 0.84], "gap_on_the_mesh_eV": [0.71, 0.76, 0.81, 0.85, 0.87, 0.89, 0.9, 0.9], "shortest_distance_across_the_plane_ang": ["Pb–S 2.89", "Pb–S 2.90", "Pb–S 2.93", "Pb–S 2.97", "Pb–S 3.00", "S–Pb 3.03", "Pb–S 3.04", "Pb–S 3.05"]}, "at_the_highest_point_r2SCAN": {"on_the_coarser_mesh_mJ_per_m2": 358, "nearest_inequivalent_atoms": [{"element": "Pb", "height_ang": -3.42, "neighbours_ang": "2 S at 2.839, 2 S at 2.987, 2 S at 3.155", "bader_charge_e": 1.06}, {"element": "S", "height_ang": -3.39, "neighbours_ang": "2 Pb at 2.834, 2 Pb at 2.987, 2 Pb at 3.149", "bader_charge_e": -1.04}, {"element": "S", "height_ang": -1.52, "neighbours_ang": "2 Pb at 2.839, 2 Pb at 2.987, 1 Pb at 3.045", "bader_charge_e": -1.05}, {"element": "Pb", "height_ang": -1.5, "neighbours_ang": "2 S at 2.834, 2 S at 2.987, 1 S at 3.045", "bader_charge_e": 1.04}], "cell_ang": [[4.225, 0.0, 0.0], [0.0, 5.975, 0.0], [-2.112, 0.0, 21.967]], "atoms_ang": ["Pb 2.112 2.987 0.679", "S 2.112 0.000 0.640", "Pb 0.000 0.000 2.933", "S 0.000 2.987 2.974", "Pb 2.112 2.987 4.923", "S 2.112 0.000 4.887", "Pb 0.000 0.000 7.231", "S 0.000 2.987 7.259", "Pb 2.112 2.987 9.148", "S 2.112 0.000 9.128", "Pb 2.112 0.000 12.173", "S 2.112 2.987 12.193", "Pb 0.000 2.987 14.090", "S 0.000 0.000 14.062", "Pb 2.112 0.000 16.397", "S 2.112 2.987 16.434", "Pb 0.000 2.987 18.387", "S 0.000 0.000 18.347", "Pb 2.112 0.000 20.641", "S 2.112 2.987 20.681"]}}, "perfect_crystal_r2SCAN": {"space_group": "Fm-3m (225)", "unstrained_cell_to_which_the_indices_refer": {"a_ang": 5.975, "b_ang": 5.975, "c_ang": 5.975, "alpha": 90.0, "beta": 90.0, "gamma": 90.0}, "bulk_modulus_at_fixed_shape_and_sites_GPa": 58, "unstrained_gap_eV": 0.69, "atoms": [{"element": "Pb", "neighbours_ang": "6 S at 2.987", "bader_charge_e": 1.06}, {"element": "S", "neighbours_ang": "6 Pb at 2.987", "bader_charge_e": -1.06}]}, "notes_on_the_results": {"doubts": ["Bonds far from the fault changed by up to 0.13 Å (4%), so the crystal is soft or unstable, and the energy depends on the cell's height."]}, "run_times": ["r²SCAN relaxation of the perfect crystal, in the DFT code (2 atoms): 12 s on 8 vCPUs (AMD EPYC).", "a search of paths of slip on the learned potential PET-MAD (12 atoms): 31 s on 16 vCPUs (Intel Xeon).", "r²SCAN single points of the perfect crystal, in the DFT code (20 atoms): 27 s on 8 vCPUs (Intel Xeon).", "r²SCAN relaxations and single points along a slip, in the DFT code, 2 runs (20 atoms): 101 to 298 s each on 16 vCPUs (AMD EPYC, Intel Xeon).", "HSE06 single points on r²SCAN's structures, in the DFT code (20 atoms): 92 s on 16 vCPUs (AMD EPYC).", "PBEsol search for the perfect crystal's volume, in the DFT code (2 atoms): 6 s on 8 vCPUs (AMD EPYC 9755).", "PBEsol single points on r²SCAN's structures, in the DFT code (20 atoms): 59 s on 16 vCPUs (AMD EPYC 9755).", "LDA search for the perfect crystal's volume, in the DFT code (2 atoms): 5 s on 8 vCPUs (AMD EPYC 9755).", "LDA single points on r²SCAN's structures, in the DFT code (20 atoms): 63 s on 16 vCPUs (AMD EPYC 9755)."]}